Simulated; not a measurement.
{"material": "P-6m2 MoP(10-10) on P6₃mc GaN(10-10)", "family": "metals on semiconductors and insulators", "design": {"substrate": "GaN", "film": "MoP", "fit": 1}, "method": "One abrupt interface between two stoichiometric slabs in vacuum, at 0 K, with the film strained to the substrate. Indices are on the axes of each space group's standard setting. Each crystal was relaxed beforehand in r²SCAN+rVV10 in VASP. The learned potential PET-MAD ranked its faces and endings, and with D3 chose the arrangement, and but for magnetic metals and some other magnets set the film's thinning and inner displacements and each slab's far face, which DFT holds as they are. r²SCAN+rVV10 in our DFT code (PAW, 480 eV, dipole correction) relaxed up to 6 Å on each side of the interface, and the same atoms of each slab alone, for up to three pairs of endings. The values are those of the pair with the highest work of separation less the cost of its two cuts, which is the potential's less what the bare slabs gain in DFT. Band edges are those of the unstrained bulk crystals in HSE06, plus any spin–orbit shift from r²SCAN in VASP, lined up by the atoms' potentials in each slab's middle, and followed to the interface along any field there.", "check_against_measurements": {"summary": "The barriers were compared with published measurements on 249 pairs, whatever face was measured and with a pair's two barriers related by its measured gap, and were 0.45 eV off for electrons and 0.53 for holes (root mean square), with the largest misses on wide gaps. Their differences between two substrates under one metal beat predicting none, though for electrons only narrowly without the gaps of over 5 eV, but those between two metals on one substrate didn't: they were 0.44 eV off against 0.38, though 70% of those measured at 0.2 eV or more had the right sign. The works were compared with those of 62 pairs, mostly from liquid drops on ceramics or glass and then raised by 28% (the median by which the solid metals' calculated surface energies exceed their liquids' measured surface tensions), and were 0.76 J/m² too high on average, most of all on nitrides, SiC and diamond, and their differences were worse than predicting none (1.04 against 0.54 J/m²). The dipole is unchecked. Where two metals' barriers were calculated to differ by 0.65 eV or more, the measured difference was typically a third of that, so a ranking of metals is the calculation's, and may not hold in real contacts. The 25 electron barriers that were calculated at 0.6 eV or less, with 1.5 eV or more for holes, were 0.5 eV too low on average. About a fifth of the library was added after this comparison: most of its magnets, ordered alloys and semimetals, every crystal of over 24 atoms, and those with Pr, Nd or a noble gas. Eleven electron barriers with those metals, seven of them Cr's, were then 0.77 eV off, or 0.43 without Cr on BN, which was 2.2 eV too low. Three more were stopped unfinished.", "properties": {"electron barrier": {"bar": "missed, with an error in a change of substrate of 0.63 eV, against a bar of 0.40 and 1.31 for predicting no change", "least_change_taken_as_resolved": "0.65 eV"}, "hole barrier": {"bar": "missed, with an error in a change of substrate of 0.80 eV, against a bar of 0.40 and 1.71 for predicting no change", "least_change_taken_as_resolved": "0.8 eV"}}, "failed": {"a barrier's change between two metals on one substrate": "an error of 0.44 eV, against a bar of 0.40 and 0.38 for predicting no change", "work of separation": "an error in a change of 1.04 J/m², against a bar of 0.45 and 0.54 for predicting no change"}}, "known_limit": "Against measurements of liquid metals on crystals with a gap, this method's works of separation did worse than predicting no change. They are those of ideal, clean faces, and can be many times the measured ones, above all on diamond, SiC and nitrides.", "warnings": ["Nothing tests how far the two crystals would react in time, or whether this interface could be grown. Other faces, endings or oxygen contents can give very different values."], "caution": "Some of these results are doubtful; see the notes after them.", "substrate": {"formula": "GaN", "space_group": "P6_3mc", "lattice_lengths_A": [3.182, 3.182, 5.183], "face": "(10-10)", "cells_in_the_ending": 1, "outer_planes_before_relaxing": "GaN, GaN at 0.9 Å, GaN at 2.8 Å", "on_the_relaxed_bare_face": "each element's outermost atom lies at a depth of 0.0 Å for N and 0.2 Å for Ga", "hse06_gap_eV": 3.2, "r2scan_rvv10_gap_without_spin_orbit_coupling_eV": 2.32, "spin_orbit_coupling_included": true, "bare_ionisation_energy_eV": 6.54, "bare_electron_affinity_eV": 3.34}, "film": {"formula": "MoP", "space_group": "P-6m2", "lattice_lengths_A": [3.229, 3.229, 3.18], "face": "(10-10)", "cells_in_the_ending": 1, "outer_planes_before_relaxing": "P, Mo at 0.9 Å, P at 2.8 Å", "on_the_relaxed_bare_face": "each element's outermost atom lies at a depth of 0.0 Å for P and 1.1 Å for Mo", "note": "The lattice lengths are the unstrained crystal's, and the bare levels the strained film's.", "bare_work_function_eV": 5.4}, "fit": "5 cells of MoP(10-10) on 3 of GaN(10-10), with [1-210] along [1-210], in 49.5 Å² and 134 atoms; the film is strained by −1.5% and −2.2% in the plane and +1.3% along its normal", "values": {"electron_barrier_eV": 0.28, "hole_barrier_eV": 2.92, "work_of_separation_J_per_m2": 1.74, "shortest_distance_across_A": 1.8, "interface_dipole_eV": 1.78}, "standard_errors": {"electron_barrier_eV": 0.2, "hole_barrier_eV": 0.2, "interface_dipole_eV": 0.2}, "definitions": {"electron_barrier_eV": "The substrate's conduction edge less the Fermi level.", "hole_barrier_eV": "The Fermi level less the substrate's valence edge.", "work_of_separation_J_per_m2": "The energy to part the interface into two relaxed slabs, with the film still strained.", "shortest_distance_across_A": "The shortest distance between an atom of the substrate and one of the film.", "interface_dipole_eV": "How far joining raises the film's levels against the substrate's, from where a common vacuum level puts them.", "standard_errors": "Rough allowances for tied endings, a field in a slab, charge in r²SCAN's bands or a semimetal's gap on the k-mesh. They aren't statistical, and leave out the method's own error."}, "search": ["the learned potential PET-MAD, with D3's dispersion, relaxed 32 placings, and has a work of separation of 2.31 J/m² for this one", "GaN ends, before relaxing and in one cell of its face, in GaN, GaN at 0.9 Å, GaN at 2.8 Å", "MoP ends, before relaxing and in one cell of its face, in P, Mo at 0.9 Å, P at 2.8 Å"], "other_endings": [], "bonding": "shortest distance across 1.80 Å (P–N, the film's atom first); contacts within 1.17 times their covalent radii and 0.7 Å of both atoms' shortest: P–N 6.1 per nm² at 1.80–1.84 Å, P–Ga 6.1 per nm² at 2.22–2.47 Å, Mo–Ga 4.0 per nm² at 3.12–3.13 Å", "structure": {"cell_A": [[3.182, 0.0, 0.0], [0.0, 15.548, 0.0], [0.0, 0.0, 44.8]], "symbols": "Ga N Ga N Ga N Ga N Ga N Ga N Ga N Ga N Ga N Ga N Ga N Ga N Ga N Ga N Ga N Ga N Ga N Ga N Ga N Ga N Ga N Ga N Ga N Ga N Ga N Ga N Ga N Ga N Ga N Ga N Ga N Ga N Ga N Ga N Ga N Ga N Ga N Ga N Ga N Ga N Ga N Ga N Mo P Mo P Mo P Mo P Mo P Mo P Mo P Mo P Mo P Mo P Mo P Mo P Mo P Mo P Mo P Mo P Mo P Mo P Mo P Mo P Mo P Mo P Mo P Mo P Mo P", "substrate_atoms": 84, "positions_from_the_learned_potential_A": [[3.18, 5.01, 6.9], [0.0, 3.22, 6.64], [1.59, 2.61, 7.44], [1.59, 0.66, 7.52], [1.59, 5.16, 9.42], [1.59, 3.22, 9.36], [0.0, 2.61, 10.27], [3.18, 0.65, 10.28], [3.18, 5.18, 12.12], [3.18, 3.23, 12.12], [1.59, 2.59, 13.04], [1.59, 0.64, 13.04], [1.59, 5.18, 14.87], [1.59, 3.23, 14.87], [0.0, 2.59, 15.79], [0.0, 0.64, 15.79], [3.18, 5.18, 17.63], [3.18, 3.23, 17.63], [1.59, 2.59, 18.55], [1.59, 0.64, 18.55], [1.59, 5.21, 20.4], [1.59, 3.25, 20.39], [0.0, 2.62, 21.25], [0.0, 0.67, 21.27], [3.18, 5.14, 23.24], [3.18, 3.17, 23.13], [1.59, 2.46, 23.99], [1.59, 0.42, 24.05], [3.18, 10.2, 6.9], [0.0, 8.41, 6.64], [1.59, 7.79, 7.44], [1.59, 5.84, 7.52], [1.59, 10.35, 9.42], [1.59, 8.41, 9.36], [0.0, 7.79, 10.27], [3.18, 5.83, 10.28], [3.18, 10.37, 12.12], [3.18, 8.41, 12.12], [1.59, 7.77, 13.04], [1.59, 5.82, 13.04], [1.59, 10.37, 14.87], [1.59, 8.41, 14.87], [0.0, 7.77, 15.79], [0.0, 5.82, 15.79], [3.18, 10.37, 17.63], [3.18, 8.41, 17.63], [1.59, 7.77, 18.55], [1.59, 5.82, 18.55], [1.59, 10.35, 20.38], [1.59, 8.4, 20.39], [0.0, 7.78, 21.29], [3.18, 5.82, 21.4], [0.0, 10.44, 23.21], [3.18, 8.47, 23.11], [1.59, 7.87, 24.01], [1.59, 5.85, 24.2], [3.18, 15.38, 6.9], [0.0, 13.59, 6.64], [1.59, 12.97, 7.44], [1.59, 11.02, 7.52], [1.59, 15.53, 9.42], [1.59, 13.59, 9.36], [0.0, 12.97, 10.27], [3.18, 11.01, 10.28], [3.18, 15.55, 12.12], [3.18, 13.6, 12.12], [1.59, 12.96, 13.04], [1.59, 11.0, 13.04], [1.59, 15.55, 14.87], [1.59, 13.6, 14.87], [0.0, 12.96, 15.79], [0.0, 11.0, 15.79], [3.18, 15.55, 17.63], [3.18, 13.6, 17.63], [1.59, 12.96, 18.55], [1.59, 11.0, 18.55], [1.59, 0.0, 20.35], [1.59, 13.6, 20.38], [0.0, 12.92, 21.22], [0.0, 10.99, 21.34], [0.0, 15.51, 23.04], [0.01, 13.61, 23.03], [1.6, 13.15, 23.98], [1.59, 11.19, 24.1], [0.0, 4.09, 38.16], [1.59, 5.65, 37.41], [1.59, 4.09, 35.5], [0.0, 5.64, 34.55], [0.0, 4.09, 32.68], [1.59, 5.64, 31.72], [1.59, 4.08, 29.89], [3.18, 5.64, 28.97], [3.18, 4.14, 27.16], [1.59, 5.65, 25.99], [0.0, 7.2, 38.16], [1.59, 8.76, 37.41], [1.59, 7.2, 35.5], [0.0, 8.75, 34.55], [0.0, 7.2, 32.68], [1.59, 8.75, 31.72], [1.59, 7.2, 29.89], [3.18, 8.77, 28.98], [3.18, 7.17, 27.18], [1.59, 8.68, 26.15], [0.0, 10.31, 38.16], [1.59, 11.87, 37.41], [1.59, 10.31, 35.5], [0.0, 11.86, 34.55], [0.0, 10.31, 32.68], [1.59, 11.86, 31.72], [1.59, 10.35, 29.84], [3.18, 11.96, 28.77], [3.18, 10.26, 27.13], [1.59, 11.55, 25.86], [0.0, 13.42, 38.16], [1.59, 14.97, 37.41], [1.59, 13.42, 35.5], [0.0, 14.97, 34.55], [0.0, 13.42, 32.68], [1.59, 14.97, 31.72], [1.59, 13.42, 29.81], [3.18, 14.87, 28.76], [3.18, 13.42, 26.66], [1.59, 15.26, 25.76], [0.0, 0.98, 38.16], [1.59, 2.54, 37.41], [1.59, 0.98, 35.5], [0.0, 2.53, 34.55], [0.0, 0.98, 32.68], [1.59, 2.53, 31.72], [1.59, 0.93, 29.83], [3.18, 2.52, 28.97], [3.18, 0.99, 27.12], [1.59, 2.61, 26.21]], "relaxed_positions_A": [[3.18, 5.01, 6.9], [0.0, 3.22, 6.64], [1.59, 2.61, 7.44], [1.59, 0.66, 7.52], [1.59, 5.16, 9.42], [1.59, 3.22, 9.36], [0.0, 2.61, 10.27], [3.18, 0.65, 10.28], [3.18, 5.18, 12.12], [3.18, 3.23, 12.12], [1.59, 2.59, 13.04], [1.59, 0.64, 13.04], [1.59, 5.18, 14.87], [1.59, 3.23, 14.87], [0.0, 2.59, 15.79], [0.0, 0.64, 15.79], [3.18, 5.18, 17.63], [3.18, 3.23, 17.63], [1.59, 2.59, 18.55], [1.59, 0.64, 18.55], [1.59, 5.2, 20.41], [1.59, 3.25, 20.37], [-0.0, 2.62, 21.26], [0.0, 0.66, 21.26], [3.18, 5.15, 23.25], [3.18, 3.18, 23.11], [1.59, 2.48, 24.0], [1.59, 0.43, 24.03], [3.18, 10.2, 6.9], [0.0, 8.41, 6.64], [1.59, 7.79, 7.44], [1.59, 5.84, 7.52], [1.59, 10.35, 9.42], [1.59, 8.41, 9.36], [0.0, 7.79, 10.27], [3.18, 5.83, 10.28], [3.18, 10.37, 12.12], [3.18, 8.41, 12.12], [1.59, 7.77, 13.04], [1.59, 5.82, 13.04], [1.59, 10.37, 14.87], [1.59, 8.41, 14.87], [0.0, 7.77, 15.79], [0.0, 5.82, 15.79], [3.18, 10.37, 17.63], [3.18, 8.41, 17.63], [1.59, 7.77, 18.55], [1.59, 5.82, 18.55], [1.59, 10.36, 20.4], [1.59, 8.4, 20.37], [-0.0, 7.78, 21.29], [3.18, 5.82, 21.38], [-0.0, 10.45, 23.23], [3.18, 8.49, 23.08], [1.59, 7.88, 24.0], [1.59, 5.86, 24.18], [3.18, 15.38, 6.9], [0.0, 13.59, 6.64], [1.59, 12.97, 7.44], [1.59, 11.02, 7.52], [1.59, 15.53, 9.42], [1.59, 13.59, 9.36], [0.0, 12.97, 10.27], [3.18, 11.01, 10.28], [3.18, 15.55, 12.12], [3.18, 13.6, 12.12], [1.59, 12.96, 13.04], [1.59, 11.0, 13.04], [1.59, 15.55, 14.87], [1.59, 13.6, 14.87], [0.0, 12.96, 15.79], [0.0, 11.0, 15.79], [3.18, 15.55, 17.63], [3.18, 13.6, 17.63], [1.59, 12.96, 18.55], [1.59, 11.0, 18.55], [1.59, -0.0, 20.36], [1.59, 13.6, 20.37], [0.0, 12.93, 21.26], [0.0, 11.0, 21.34], [0.0, 15.51, 23.05], [0.0, 13.61, 23.04], [1.6, 13.17, 24.05], [1.59, 11.2, 24.1], [-0.0, 4.08, 38.25], [1.59, 5.64, 37.5], [1.59, 4.08, 35.59], [-0.0, 5.63, 34.64], [-0.0, 4.08, 32.76], [1.59, 5.63, 31.81], [1.59, 4.07, 29.97], [3.18, 5.63, 29.04], [3.18, 4.15, 27.21], [1.59, 5.66, 26.01], [-0.0, 7.19, 38.25], [1.59, 8.75, 37.5], [1.59, 7.19, 35.59], [-0.0, 8.74, 34.64], [-0.0, 7.19, 32.76], [1.59, 8.74, 31.81], [1.59, 7.19, 29.98], [3.18, 8.75, 29.05], [3.18, 7.14, 27.22], [1.59, 8.67, 26.12], [-0.0, 10.3, 38.25], [1.59, 11.86, 37.5], [1.59, 10.3, 35.59], [-0.0, 11.85, 34.64], [-0.0, 10.3, 32.76], [1.59, 11.85, 31.81], [1.59, 10.33, 29.92], [3.18, 11.92, 28.84], [3.18, 10.23, 27.16], [1.59, 11.51, 25.87], [-0.0, 13.41, 38.25], [1.59, 14.97, 37.5], [1.59, 13.41, 35.59], [-0.0, 14.96, 34.64], [-0.0, 13.41, 32.76], [1.59, 14.96, 31.81], [1.59, 13.4, 29.86], [3.18, 14.9, 28.85], [3.18, 13.41, 26.73], [1.59, 15.32, 25.75], [-0.0, 0.97, 38.25], [1.59, 2.53, 37.5], [1.59, 0.97, 35.59], [-0.0, 2.53, 34.64], [-0.0, 0.97, 32.76], [1.59, 2.52, 31.81], [1.59, 0.94, 29.93], [3.18, 2.51, 29.03], [3.18, 0.98, 27.16], [1.59, 2.62, 26.22]], "largest_force_eV_per_A": 0.067}, "notes_on_the_results": {"warnings": ["The Fermi level has reached r²SCAN's own conduction band, whose carriers hold it back, so the barriers are less sure. The edges are read just behind the relaxed atoms."]}, "run_times": ["structure search with the learned potential PET-MAD and D3 (134 atoms): 191 s on 16 vCPUs (AMD EPYC).", "r²SCAN+rVV10 potentials and edges of a bulk crystal in our DFT code (4 atoms): 6 s on 16 vCPUs (Intel Xeon).", "HSE06 band edges of a bulk crystal in our DFT code (4 atoms): 9 s on 16 vCPUs (Intel Xeon).", "r²SCAN+rVV10 relaxation of a slab in our DFT code, 3 runs (50 to 134 atoms): 99 to 417 s each on 16 vCPUs (AMD EPYC).", "r²SCAN+rVV10 single point of a slab in our DFT code, 3 runs (50 to 134 atoms): 30 to 646 s each on 16 vCPUs (AMD EPYC, Intel Xeon)."]}